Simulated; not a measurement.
{"formula": "Fr2TaBr6", "space_group": "Fm-3m", "property": "effective masses", "method": {"name": "r²SCAN+rVV10 without spin–orbit coupling or phonons, as the bare bands' conductivity masses, averaged over each edge's carriers at 300 K", "program": "The DFT code and BoltzTraP2 26.3.1"}, "notes": ["The distance to the next band is the least at one k-point, among the states within 0.1 eV of the edge.", "The masses are averaged over magnetic domains.", "A density-of-states mass is that of one band with both spins which would hold as many carriers.", "Spin–orbit coupling on its heavy atoms can change the masses markedly.", "The moments are held in their order, which a real crystal may have lost at 300 K. Another order, even of nearly the same energy, can halve or double a heavy mass.", "Coordinates of k are in the reciprocal axes of the conventional cell.", "The remaining notes are on the crystal's structure and ground state.", "Nearly all the compounds of Fr from which the hull is built are copies of like elements' compounds, so a missing competing phase is likelier than usual.", "Without a U, the gap in r²SCAN+rVV10 of a compound with moments on an open d shell can be several times too narrow.", "The magnetic orders were compared without spin–orbit coupling, which is strong on Ta, and can change which is lowest.", "r²SCAN+rVV10 can choose the wrong magnetic order, or give one to a crystal that really has none."], "caution": "Some of these results are doubtful; see the notes after them.", "structure": {"cell": {"a": 10.806}, "sites": [["Fr", "8c", 0.25, 0.25, 0.25], ["Ta", "4a", 0, 0, 0], ["Br", "24e", 0.2383, 0, 0]], "relaxed_in": "r²SCAN+rVV10", "starting_structure": "a guess, made by putting other elements into another crystal's structure, with its cell estimated from like compounds, by learned potentials and a fit to DFT's volumes"}, "values": {"electron_mass_mₑ": 3.7, "electron_density_of_states_mass_mₑ": 4.1, "effective_density_of_conduction_states_at_300_K_per_cm3": 2.1e+20, "conduction_bottom_at": "Γ", "distance_to_the_next_conduction_band_of_its_spin_eV": 0.0, "distance_to_the_conduction_bottom_of_the_other_spin_eV": 0.41, "hole_mass_mₑ": 6.4, "hole_density_of_states_mass_mₑ": 8.8, "effective_density_of_valence_states_at_300_K_per_cm3": 6.6e+20, "valence_top_at": "near k = (0.89, 0.51, 0.06)", "distance_to_the_next_valence_band_of_its_spin_eV": 2.25, "distance_to_the_valence_top_of_the_other_spin_eV": 2.3}, "ground_state": {"method": "r²SCAN+rVV10", "program": "dft", "energy_above_hull_meV_per_atom": 0, "magnetic_order": "ferromagnetic"}, "notes_on_the_results": {"notes": ["Two bands of one spin meet at the conduction bottom, to within 5 meV.", "The gap of these bands, 0.38 eV, is well under HSE06's, 1.29, so their edges may be other states than the real ones, or have other shapes.", "The remaining notes are on the crystal's structure and ground state.", "A distortion to a lower symmetry strains the crystal by up to 0.6% and shifts atoms by up to 0.02 Å, which is averaged out in the structure that is given."], "on_the_method": {"known_error": "We have no test on magnets or on bands as narrow as its electrons' and holes', whose masses depend strongly on the functional, and whose real carriers often hop as small polarons."}}, "run_times": {"this_property": ["r²SCAN+rVV10 single point with band energies, 5 runs (9 atoms, 5×5×5 k-mesh, spin-polarised): from 15 s (bands at 32 k-points) to 47 s (bands at 197 k-points) on 16 vCPUs, summing to 3.0 min.", "r²SCAN+rVV10 single point with band energies (9 atoms, 5×5×5 k-mesh, bands at 1 k-point, spin-polarised): 78 s on 4 vCPUs (Intel Xeon).", "BoltzTraP2, band interpolation and Boltzmann transport (9 atoms, 5 bands, 339 irreducible k-points): 7 s on 4 vCPUs (AMD EPYC).", "Together these used 53 vCPU-minutes."]}}